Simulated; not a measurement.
{"series": "Interstitial H at the dislocations of W", "what_changes": "the dislocation", "about": "These values are gathered from the members' own records, and the series may have further members that aren't given here. A pair of members is compared in the methods that have both. The methods disagree on it if two put it in opposite orders, each by more than any stated margin, and it's otherwise too close to tell if one is within that margin. Signs are counted likewise. A percentage is null where the mean size is within the margin. Agreement between methods doesn't show that they're right.", "quantities": [{"quantity": "the binding energy at the best place found, in eV (positive for attraction)", "methods_and_checks": ["Plane-wave PAW DFT, on periodic arrays of dislocations 1 to 4 nm apart. PBEsol relaxed the structures, or RPBE those of Fe, Co and Ni, and the other methods are single points. This kind of calculation narrowly missed its check against measurements. r²SCAN gave 9 of 13 bindings within a factor of 1.5 (median error 18%), while H in Al, N in Fe, O in Ta and Ag in Al were 36 to 70% too weak. Differences between like cases had 13 of 16 signs right, but a median error of 53%, where 50% was allowed. That covers only the hosts Al, Fe, Ni, Cu, Ag, Ta and W."], "members": [{"member": "1/2⟨111⟩ 71° mixed dislocation", "PBEsol": 0.9, "r²SCAN": 0.9, "RPBE": 0.84}, {"member": "1/2⟨111⟩ edge dislocation", "PBEsol": 0.89, "r²SCAN": 0.88, "RPBE": 0.83}, {"member": "1/2⟨111⟩ screw dislocation", "PBEsol": 0.52, "r²SCAN": 0.46, "RPBE": 0.46}, {"member": "⟨100⟩ edge dislocation", "PBEsol": 1.29, "r²SCAN": 1.33, "RPBE": 1.22}], "agreement": {"margin": 0.03, "all methods": {"on_each_member's_sign": {"agree": 4, "disagree": 0}, "on_each_pair's_order": {"agree": 5, "disagree": 0, "too_close_to_tell": 1}}, "r²SCAN against PBEsol": {"on_each_member's_sign": {"agree": 4, "disagree": 0}, "on_each_pair's_order": {"agree": 5, "disagree": 0, "too_close_to_tell": 1}, "mean_difference": -0.0075, "mean_absolute_difference_as_percent_of_the_mean_size": 3.1, "mean_absolute_difference_in_changes_between_members_as_percent_of_their_mean_size": 13.4}, "RPBE against PBEsol": {"on_each_member's_sign": {"agree": 4, "disagree": 0}, "on_each_pair's_order": {"agree": 5, "disagree": 0, "too_close_to_tell": 1}, "mean_difference": -0.0625, "mean_absolute_difference_as_percent_of_the_mean_size": 6.9, "mean_absolute_difference_in_changes_between_members_as_percent_of_their_mean_size": 1.3}}}]}